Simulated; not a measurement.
{"formula": "La7GdO12", "space_group": "I2_12_12_1", "property": "phonon spectrum", "method": {"name": "harmonic phonons by finite displacements in r²SCAN", "program": "The DFT code for the forces and phonopy 4.13 for the interpolation, with our own scripts for the force constants and sums", "known_error": "In our tests of r²SCAN on magnetic insulators, mostly with a U, the highest optical frequency at Γ, without any longitudinal shift, was typically 1% from the measured one and at worst 35% (17 crystals), and the entropy, which lacks the spins' part, up to 22% too low (4)."}, "notes": ["The force constants are from frozen waves at 5 distinct wavevectors, on a superlattice that is at least 19 Å across.", "The LO–TO splitting is from Born charges and ε∞ found by perturbation theory with PBEsol, on the crystal as relaxed in PBEsol, so the longitudinal modes and the highest frequency are less sure than the rest.", "The optical frequencies at Γ are without the shift of the longitudinal modes.", "The sums over the modes are given whether or not the crystal survives to each temperature, and leave out anharmonicity, thermal expansion and the spins' part.", "An instability between the calculated wavevectors could be missed, as could a weak one to a uniform strain.", "The Debye temperature is that of a Debye spectrum with the same mean frequency, and can lie far from the usual one, which rests on the sound waves.", "The dispersion's lines are in the reciprocal axes of the conventional cell, and run from Γ up to the wave that doubles the primitive cell. A point with * is interpolated, which is least sure for the lowest branches, and can make a real mode imaginary. At ζ = 0 the longitudinal modes have their shift for that direction. Only the lowest and the highest modes are listed, and … stands for the rest.", "Wavevectors q are in the reciprocal axes of the conventional cell.", "The remaining notes are on the crystal's structure and ground state.", "The gap in r²SCAN is typically 20 to 30% too narrow, by our tests.", "r²SCAN can choose the wrong magnetic order, or give one to a crystal that really has none."], "caution": "The crystal's structure or ground state is in some doubt; see the notes after the results.", "values": {"has_imaginary_modes": false, "highest_frequency_cm-1": 541, "optical_frequencies_at_gamma_cm-1": [75, 78, 80, 81, 88, 89, 90, 90, 92, 93, 94, 95, 109, 110, 111, 113, 119, 120, 120, 125, 127, 127, 130, 131, 135, 139, 140, 141, 142, 144, 163, 166, 168, 173, 173, 174, 175, 176, 176, 178, 181, 181, 216, 216, 219, 224, 225, 231, 240, 241, 246, 247, 248, 248, 250, 251, 255, 257, 258, 258, 261, 262, 264, 275, 276, 277, 277, 278, 279, 280, 281, 286, 287, 291, 294, 299, 301, 302, 307, 309, 309, 310, 311, 315, 325, 326, 327, 328, 331, 346, 348, 349, 352, 353, 356, 361, 364, 365, 366, 377, 378, 378, 452, 472, 478, 480, 496, 497, 498, 501, 505, 510, 517, 518, 519, 522, 524], "highest_longitudinal_frequency_at_gamma_cm-1": 536, "frequencies_at_zone_boundary_cm-1": {"q = (1/2, 0, 1/2)": [47, 49, 60, 62, 71, 73, 85, 85, 86, 87, 92, 92, 97, 97, 101, 101, 110, 110, 112, 112, 115, 117, 119, 119, 123, 123, 128, 128, 134, 135, 140, 143, 151, 153, 162, 168, 168, 170, 181, 182, 183, 190, 193, 194, 197, 199, 205, 206, 225, 225, 229, 234, 238, 238, 240, 244, 244, 247, 251, 251, 256, 258, 260, 263, 267, 267, 271, 274, 276, 278, 283, 285, 286, 288, 294, 296, 300, 301, 301, 303, 304, 309, 313, 314, 315, 318, 319, 323, 324, 326, 331, 334, 347, 351, 352, 355, 359, 364, 364, 366, 369, 374, 376, 378, 468, 469, 478, 480, 488, 489, 496, 496, 506, 507, 512, 517, 524, 525, 537, 537], "q = (0, 1/2, 1/2)": [47, 48, 60, 62, 72, 74, 84, 84, 86, 88, 92, 92, 96, 97, 99, 99, 111, 112, 114, 114, 114, 115, 119, 119, 122, 124, 126, 128, 135, 136, 141, 142, 150, 155, 162, 163, 169, 169, 178, 183, 185, 187, 196, 196, 198, 199, 203, 204, 218, 225, 230, 236, 236, 239, 241, 242, 245, 246, 251, 253, 257, 257, 261, 263, 268, 270, 274, 276, 277, 278, 282, 285, 287, 288, 292, 295, 298, 299, 303, 304, 307, 309, 312, 314, 316, 318, 318, 320, 323, 326, 334, 335, 346, 352, 353, 354, 361, 361, 364, 365, 368, 374, 376, 379, 469, 469, 478, 481, 484, 490, 500, 500, 505, 506, 514, 515, 525, 526, 534, 535], "q = (1/2, 1/2, 0)": [48, 48, 61, 62, 72, 72, 84, 85, 86, 87, 91, 93, 98, 99, 99, 100, 110, 111, 111, 113, 114, 116, 119, 120, 122, 124, 125, 127, 137, 138, 141, 141, 152, 154, 162, 163, 168, 169, 178, 182, 189, 190, 194, 197, 198, 200, 202, 203, 218, 227, 233, 236, 236, 238, 239, 239, 246, 247, 252, 253, 256, 258, 261, 262, 267, 267, 273, 273, 278, 278, 282, 286, 288, 289, 295, 297, 297, 300, 302, 306, 308, 308, 311, 313, 315, 316, 319, 322, 323, 327, 330, 331, 348, 349, 355, 355, 360, 361, 364, 369, 371, 371, 375, 379, 467, 470, 478, 481, 485, 489, 498, 498, 503, 509, 513, 517, 523, 526, 535, 537], "q = (0, 0, 1)": [66, 68, 69, 71, 71, 75, 77, 79, 79, 84, 87, 88, 88, 88, 88, 100, 100, 100, 101, 102, 121, 122, 122, 130, 130, 130, 133, 140, 140, 142, 145, 146, 147, 154, 167, 167, 168, 171, 173, 174, 175, 186, 188, 193, 196, 201, 202, 206, 210, 219, 221, 228, 229, 232, 234, 236, 246, 247, 249, 254, 256, 257, 258, 261, 268, 269, 269, 273, 274, 276, 287, 290, 290, 290, 293, 296, 298, 299, 300, 308, 309, 310, 313, 316, 318, 318, 322, 324, 326, 336, 341, 341, 342, 349, 350, 355, 357, 361, 367, 368, 369, 370, 373, 382, 467, 470, 474, 485, 488, 490, 493, 500, 500, 502, 517, 519, 524, 535, 539, 541]}, "dispersion_cm-1": {"(ζ, 0, 0)": {"ζ = 0": [0, 0, 0, 75, 78, 80, 81, 88, 89, 90, 90, 92, 93, 94, 95, 109, 110, "…", 518, 519, 522, 524, 536], "ζ = 1/2*": [41, 42, 70, 74, 75, 79, 79, 80, 86, 87, 89, 89, 91, 93, 99, "…", 517, 523, 529, 532, 540], "ζ = 1": [66, 68, 69, 71, 71, 75, 77, 79, 79, 84, 87, 88, 88, 88, 88, 100, "…", 519, 524, 535, 539, 541]}, "(0, ζ, 0)": {"ζ = 0": [0, 0, 0, 75, 79, 80, 81, 88, 89, 90, 90, 92, 93, 94, 95, 109, 110, "…", 518, 519, 522, 524, 530], "ζ = 1/2*": [41, 42, 71, 74, 75, 77, 79, 80, 85, 88, 89, 89, 92, 96, 97, "…", 516, 524, 532, 533, 534], "ζ = 1": [66, 68, 69, 71, 71, 75, 77, 79, 79, 84, 87, 88, 88, 88, 88, 100, "…", 519, 524, 535, 539, 541]}, "(0, 0, ζ)": {"ζ = 0": [0, 0, 0, 75, 78, 80, 81, 88, 89, 90, 90, 92, 93, 94, 95, 109, 111, "…", 518, 519, 522, 524, 531], "ζ = 1/2*": [40, 42, 72, 75, 75, 78, 80, 80, 85, 88, 88, 89, 91, 94, 98, "…", 521, 523, 527, 534, 536], "ζ = 1": [66, 68, 69, 71, 71, 75, 77, 79, 79, 84, 87, 88, 88, 88, 88, 100, "…", 519, 524, 535, 539, 541]}}, "density_of_states": {"bin_width_cm-1": 40, "percent_of_modes": [0, 5, 13, 10, 9, 8, 13, 14, 9, 6, 0, 3, 7, 3]}, "mean_frequency_cm-1": 257, "mean_frequency_by_element_cm-1": {"La": 141, "Gd": 135, "O": 335}, "debye_temperature_of_the_mean_frequency_K": 493, "widest_gap_cm-1": 70, "branch_groups": [{"branches": 104, "range_cm-1": [0, 382], "kinetic_energy_percent": {"O": 54, "La": 40}}, {"branches": 16, "range_cm-1": [452, 541], "kinetic_energy_percent": {"O": 97}}], "zero_point_energy_meV_per_atom": 47.8, "vibrational_free_energy_meV_per_atom": {"50 K": 47, "100 K": 45, "200 K": 33, "298 K": 11, "600 K": -96, "1000 K": -295}, "vibrational_entropy_J_per_K_mol_atoms": {"50 K": 2.0, "100 K": 7.0, "200 K": 17.2, "298 K": 25.3, "600 K": 41.4, "1000 K": 53.8}, "isochoric_heat_capacity_J_per_K_mol_atoms": {"50 K": 4.2, "100 K": 10.8, "200 K": 18.5, "298 K": 21.5, "600 K": 24.0, "1000 K": 24.6}, "isochoric_specific_heat_at_298_K_J_per_g_K": 0.326, "mean_on_site_force_constant_N_per_m": {"La": 200, "Gd": 210, "O": 115}, "rms_displacement_along_one_axis_at_298_K_Å": {"La": 0.072, "Gd": 0.069, "O": 0.089}, "rms_displacement_along_one_axis_at_0_K_Å": {"La": 0.032, "Gd": 0.031, "O": 0.06}, "rms_displacement_by_axis_at_298_K_Å": {"La": {"a": 0.072, "b": 0.072, "c": 0.072}, "Gd": {"a": 0.068, "b": 0.07, "c": 0.069}, "O": {"a": 0.088, "b": 0.089, "c": 0.089}}}, "structure": {"cell": {"a": 11.294, "b": 11.302, "c": 11.319}, "sites": [["La", "4a", 0.2208, 0, 0.25], ["La", "4a", 0.724, 0, 0.25], ["La", "4b", 0.25, 0.7783, 0], ["La", "4c", 0, 0.25, 0.2186], ["La", "4c", 0, 0.25, 0.7234], ["La", "8d", 0.0011, 0.0038, 0.9975], ["Gd", "4b", 0.25, 0.2811, 0], ["O", "8d", 0.1006, 0.1375, 0.3713], ["O", "8d", 0.108, 0.3556, 0.8741], ["O", "8d", 0.1284, 0.1019, 0.6405], ["O", "8d", 0.129, 0.3973, 0.1356], ["O", "8d", 0.1391, 0.3725, 0.6027], ["O", "8d", 0.1442, 0.1335, 0.0978]], "relaxed_in": "r²SCAN", "starting_structure": "a guess, made by putting other elements into another crystal's structure, and relaxing or resizing it with learned potentials"}, "ground_state": {"method": "r²SCAN", "program": "dft", "energy_above_hull_meV_per_atom": 8, "magnetic_order": "ferromagnetic", "kind_of_order_is_decided_in_this_method": false}, "notes_on_the_results": {"notes": ["The zone's boundary is listed only where a wave doubles the cell. The softest mode there has 79% of its kinetic energy on La and 12% on O. La moves furthest.", "The forces are those of its calculated ferromagnetic order at 0 K.", "The remaining notes are on the crystal's structure and ground state.", "The magnetic order is undecided, since the lowest states are too close to rank with confidence."]}, "run_times": {"this_property": ["r²SCAN single point, 280 runs (spin-polarised): from 39 s (40 atoms, 16 k-points) to 4.7 min (80 atoms, 2×2×2 k-mesh) on 16 vCPUs, summing to 8.0 h.", "PBEsol single point (40 atoms, 16 k-points, spin-polarised): 82 s on 4 vCPUs (AMD EPYC).", "PBEsol single point (40 atoms, 72 k-points, spin-polarised): 61 s on 16 vCPUs (AMD EPYC).", "PBEsol relaxation (40 atoms, 16 k-points, spin-polarised, 5 steps): 38 s on 16 vCPUs (AMD EPYC).", "PBEsol single point with band energies, 2 runs (40 atoms, 72 k-points, spin-polarised): 76 s (bands at 8 k-points) and 2.7 min (bands at 40 k-points) on 16 vCPUs (AMD EPYC).", "PBEsol DFPT permittivity and Born charges with their ground state (40 atoms, 16 k-points, 16-point k-mesh for the field's response in a reduced basis, spin-polarised): 11 min on 16 vCPUs (AMD EPYC).", "phonopy, phonon spectrum and thermal properties from given force constants (40 atoms): 9 s on 4 vCPUs (AMD EPYC).", "phonopy, phonon density of states from given force constants (40 atoms): 3 s on 4 vCPUs (AMD EPYC).", "phonopy, phonon dispersion from given force constants (40 atoms): 3 s on 4 vCPUs (AMD EPYC).", "Together these used 133 vCPU-hours."]}}